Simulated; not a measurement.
{"formula": "Ba6N2Te3", "space_group": "R-3c", "property": "dielectric response", "method": {"name": "r²SCAN perturbation theory for the field, and r²SCAN+rVV10 finite displacements for the vibrations, at 0 K", "program": "dft", "known_error": "In our tests against measurements, in r²SCAN, electronic permittivities of main-group and closed-shell compounds were typically 4% too high (65 crystals), and static ones from 20 to 40 were 16% off (20, mostly measured at room temperature)."}, "notes": ["The indices and the reflectance, at normal incidence, hold well below the gap and above the vibrations, and the polarisability is by Clausius and Mossotti's relation. A single permittivity is a mean over directions, and the single index and the reflectance follow from the mean electronic permittivity. The principal indices are listed lowest first, and the birefringence is their spread.", "Tensors have x along a and y in the plane of a and b, and a Born tensor is that of the atom at its site's listed position, with a row for each direction of the field. An element's sites are numbered in the structure's order.", "The listed frequencies are harmonic, at Γ and transverse, with each degenerate set given once. Stability away from Γ wasn't calculated.", "The values leave out spin–orbit coupling.", "The remaining notes are on the crystal's structure and ground state.", "The gap in r²SCAN+rVV10 is typically 20 to 30% too narrow, by our tests."], "structure": {"cell": {"a": 13.337, "c": 14.47}, "sites": [["Ba", "36f", 0.0311, 0.1681, 0.3788], ["N", "6a", 0, 0, 0.25], ["N", "6b", 0, 0, 0], ["Te", "18e", 0.3894, 0, 0.25]], "relaxed_in": "r²SCAN+rVV10", "starting_structure": "a guess, made by putting other elements into another crystal's structure, and relaxing or resizing it with learned potentials"}, "values": {"static_permittivity": 20.1, "electronic_permittivity": 6.22, "ionic_permittivity": 13.9, "refractive_index": 2.49, "principal_refractive_indices": [2.486, 2.486, 2.511], "birefringence": 0.025, "reflectance_below_the_gap": 0.183, "electronic_polarisability_Å3_per_formula_unit": 56.3, "static_permittivity_tensor": [[15.9, 0, 0], [0, 15.9, 0], [0, 0, 28.5]], "electronic_permittivity_tensor": [[6.18, 0, 0], [0, 6.18, 0], [0, 0, 6.3]], "born_charges_e": [{"site": "Ba", "mean": 2.59, "tensor": [[2.34, -0.26, -0.02], [-0.26, 2.74, 0.03], [0.05, -0.02, 2.69]]}, {"site": "N1", "mean": -3.73, "tensor": [[-3.14, 0, 0], [0, -3.14, 0], [0, 0, -4.9]]}, {"site": "N2", "mean": -4.06, "tensor": [[-3.82, -0.07, 0], [0.07, -3.82, 0], [0, 0, -4.54]]}, {"site": "Te", "mean": -2.59, "tensor": [[-2.63, 0, 0], [0, -2.9, -0.14], [0, -0.12, -2.23]]}], "infrared_active_frequencies_cm-1": [54, 58, 63, 66, 77, 79, 83, 93, 96, 101, 108, 115, 186, 214, 290, 316, 387], "permittivity_that_each_adds": [0.26, 0.0, 0.01, 0.18, 2.93, 1.27, 1.99, 0.21, 0.1, 1.01, 0.05, 0.22, 4.05, 0.0, 0.01, 1.57, 0.01], "other_optical_frequencies_cm-1": [40, 49, 50, 54, 54, 65, 74, 76, 77, 81, 82, 85, 85, 91, 98, 101, 103, 110, 124, 129, 132, 147, 266, 309, 351], "highest_polar_longitudinal_frequency_cm-1": 389}, "ground_state": {"method": "r²SCAN+rVV10", "program": "dft", "energy_above_hull_meV_per_atom": 0, "magnetic_order": "none"}, "notes_on_the_results": {"notes": ["Of the 13.9 that the ions add to the mean permittivity, 4.05 comes from the vibration at 186 cm⁻¹ (kinetic energy 97% N), 2.93 from that at 77 cm⁻¹ (60% Te and 40% Ba) and 1.99 from that at 83 cm⁻¹ (68% Ba and 31% Te). The lowest vibration that adds 0.1 or more is at 54 cm⁻¹ (84% Ba and 16% Te), and adds 0.26. The polar vibrations' mean frequency, weighted by what each adds and taken over inverse squares, is 99 cm⁻¹.", "The lowest optical vibration's kinetic energy is 74% Ba and 25% Te, and the highest one's 100% N.", "The structure's symmetry forbids piezoelectricity."]}, "run_times": {"this_property": ["r²SCAN+rVV10 finite-difference Γ-point phonons with their ground state (22 atoms, 3×3×3 k-mesh): 4.0 min on 16 vCPUs (Intel Xeon).", "r²SCAN DFPT permittivity and Born charges with their ground state (22 atoms, 3×3×3 k-mesh, further k-points of its own for the field's response): 74 s on 16 vCPUs (AMD EPYC).", "Together these used 84 vCPU-minutes."]}}